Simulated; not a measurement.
{"material": "P-4m2 InGaAs₂(001) [zincblende (100)] on P6₃/mmc CuScO₂(11-20)", "family": "junctions of semiconductors and insulators", "design": {"substrate": "CuScO2", "film": "InGaAs2", "fit": 1}, "method": "One abrupt interface between two stoichiometric slabs in vacuum, at 0 K, with the film strained to the substrate. Indices are on the axes of each space group's standard setting. Each crystal was relaxed beforehand in r²SCAN+rVV10 in VASP. The learned potential PET-MAD ranked its faces and endings, and with D3 chose the arrangement, and but for magnetic metals and some other magnets set the film's thinning and inner displacements and each slab's far face, which DFT holds as they are. r²SCAN+rVV10 in our DFT code (PAW, 480 eV, dipole correction) relaxed up to 6 Å on each side of the interface, and the same atoms of each slab alone, for up to three pairs of endings. The values are those of the pair with the highest work of separation less the cost of its two cuts, which is the potential's less what the bare slabs gain in DFT. A further search with PET-MAD and D3 then tried InGaAs₂(001) with endings that keep alternate atoms of a plane, as on a chessboard. Its best pair of endings was relaxed in the same way, with its next if that was within 0.5 J/m², unless the potential put them over 1.5 J/m² behind the first search's best. They're ranked against single points of the first search's leading pair on that build, whose relaxed bare substrate they use where they share it. In that ranking the cuts' costs are from the bare slabs' DFT energies. Any lead of under 0.4 J/m² then counts as a tie, as does one against a further pair that rests on the cost of a slab whose two faces are unlike. Band edges are those of the unstrained bulk crystals in HSE06, plus any spin–orbit shift, lined up by the atoms' potentials in each slab's middle, and followed to the interface along any field there. The spin–orbit shifts of CuScO₂ and InGaAs₂ are from r²SCAN in VASP.", "check_against_measurements": {"summary": "The valence offsets were compared with published measurements on 103 pairs, whatever face was measured, and the conduction offsets on 40, many of them derived from measured gaps. They were 0.91 and 0.93 eV off (root mean square). Half of the valence offsets were within 0.38 eV, but 19 missed by over 1 eV, and the worst by 3.9 eV. Sorted afterwards, those with a face that is said to be made neutral by a partly filled plane, or with a warning of a field, did no better than predicting no change, and those with a gap of over 6 eV were about 1.2 eV off. The work and the dipole are unchecked. About a fifth of the library was added after this comparison: most of its magnets, ordered alloys and semimetals, every crystal of over 24 atoms, and those with Pr, Nd or a noble gas.", "properties": {"valence offset": {"bar": "missed, with a mean error in a change of 0.92 eV, against a bar of 0.35 and 1.76 for predicting no change", "least_change_taken_as_resolved": "0.95 eV"}, "conduction offset": {"bar": "missed, with a mean error in a change of 0.70 eV, against a bar of 0.35 and 1.42 for predicting no change", "least_change_taken_as_resolved": "0.95 eV"}}}, "warnings": ["Under this face, InGaAs₂'s ordered cell has planes with unlike shares of In and Ga, where a random alloy's are alike. So its bare levels and the values belong to this ordering and ending, and needn't be the alloy's.", "InGaAs₂ is a small ordered cell, which stands for a crystal whose mixed atoms are usually disordered. Its gap and band edges may differ from a random one's by a few tenths of an eV.", "Nothing tests how far the two crystals would react in time, or whether this interface could be grown. Other faces, endings or oxygen contents can give very different values."], "caution": "Some of these results are doubtful; see the notes after them.", "substrate": {"formula": "CuScO2", "space_group": "P6_3/mmc", "lattice_lengths_A": [3.212, 3.212, 11.378], "face": "(11-20)", "cells_in_the_ending": 1, "outer_planes_before_relaxing": "Cu₂Sc₂O₄, Cu₂Sc₂O₄ at 1.6 Å", "on_the_relaxed_bare_face": "each element's outermost atom lies at a depth of 0.0 Å for O, 0.1 Å for Sc and 0.1 Å for Cu", "hse06_gap_eV": 3.65, "r2scan_rvv10_gap_without_spin_orbit_coupling_eV": 2.55, "spin_orbit_coupling_included": true, "bare_ionisation_energy_eV": 4.91, "bare_electron_affinity_eV": 1.26}, "film": {"formula": "InGaAs2", "space_group": "P-4m2", "lattice_lengths_A": [4.129, 4.129, 5.929], "face": "(001)", "cells_in_the_ending": 2, "outer_planes_before_relaxing": "Ga, As₂ at 1.4 Å, In₂ at 3.0 Å", "on_the_relaxed_bare_face": "each element's outermost atom lies at a depth of 0.0 Å for Ga, 0.1 Å for As and 1.8 Å for In", "note": "The lattice lengths are the unstrained crystal's, and the bare levels the strained film's.", "hse06_gap_eV": 0.56, "r2scan_rvv10_gap_without_spin_orbit_coupling_eV": 0.33, "spin_orbit_coupling_included": true, "bare_ionisation_energy_eV": 4.73, "bare_electron_affinity_eV": 4.17}, "fit": "4 cells of InGaAs₂(001) on 1 of CuScO₂(11-20), with [1-10] along [1-100], in 63.3 Å² and 160 atoms; the film is strained by −2.6% and −4.7% in the plane and +3.6% along its normal", "values": {"valence_offset_eV": 1.85, "conduction_offset_eV": -1.25, "work_of_separation_J_per_m2": 1.06, "shortest_distance_across_A": 1.96, "interface_dipole_eV": 1.67, "alignment": "straddling (type I), with the lower conduction edge in InGaAs₂ and the higher valence edge in InGaAs₂"}, "standard_errors": {"work_of_separation_J_per_m2": 0.05, "valence_offset_eV": 0.37, "conduction_offset_eV": 0.37, "interface_dipole_eV": 0.34, "shortest_distance_across_A": 0.13}, "definitions": {"valence_offset_eV": "The film's valence edge less the substrate's.", "conduction_offset_eV": "The film's conduction edge less the substrate's.", "work_of_separation_J_per_m2": "The energy to part the interface into two relaxed slabs, with the film still strained.", "shortest_distance_across_A": "The shortest distance between an atom of the substrate and one of the film.", "interface_dipole_eV": "How far joining raises the film's levels against the substrate's, from where a common vacuum level puts them.", "standard_errors": "Rough allowances for tied endings, a field in a slab, charge in r²SCAN's bands or a semimetal's gap on the k-mesh. They aren't statistical, and leave out the method's own error."}, "search": ["the learned potential PET-MAD, with D3's dispersion, relaxed 32 placings of 2 pairs of endings in its first search and 32 more in its further one, and has a work of separation of 1.11 J/m² for the reported placing", "CuScO₂ ends, before relaxing and in one cell of its face, in Cu₂Sc₂O₄, Cu₂Sc₂O₄ at 1.6 Å", "InGaAs₂(001) is made neutral by a partly filled outer plane, and ends, before relaxing and in 2 cells of its face, in Ga, As₂ at 1.4 Å, In₂ at 3.0 Å", "InGaAs₂'s indices are on its ordered cell's axes, and its (001) is the (100) face of its parent zincblende"], "other_endings": null, "bonding": "shortest distance across 1.96 Å (Ga–O, the film's atom first); contacts within 1.17 times their covalent radii and 0.7 Å of both atoms' shortest: Ga–O 4.7 per nm² at 1.96–2.09 Å, As–Cu 1.6 per nm² at 2.58 Å, As–Sc 4.7 per nm² at 2.85–3.21 Å", "structure": {"cell_A": [[5.564, 0.0, 0.0], [0.0, 11.378, 0.0], [0.0, 0.0, 56.0]], "symbols": "Cu Cu Sc Sc O O O O Cu Cu Sc Sc O O O O Cu Cu Sc Sc O O O O Cu Cu Sc Sc O O O O Cu Cu Sc Sc O O O O Cu Cu Sc Sc O O O O Cu Cu Sc Sc O O O O Cu Cu Sc Sc O O O O Cu Cu Sc Sc O O O O Cu Cu Sc Sc O O O O Cu Cu Sc Sc O O O O Cu Cu Sc Sc O O O O Ga As As In In As As Ga Ga As As In In As As Ga Ga As As In In As As Ga Ga As As In In As As Ga Ga As As In In As As Ga Ga As As In In As As Ga Ga As As In In As As Ga Ga As As In In As As Ga", "substrate_atoms": 96, "positions_from_the_learned_potential_A": [[1.07, 2.84, 7.21], [4.5, 8.53, 7.21], [2.78, 11.37, 7.19], [2.78, 5.68, 7.19], [1.07, 1.03, 7.07], [4.49, 10.33, 7.08], [4.49, 6.72, 7.07], [1.07, 4.65, 7.08], [3.66, 2.84, 8.67], [1.9, 8.53, 8.67], [5.56, 11.38, 8.5], [5.56, 5.69, 8.5], [3.71, 1.03, 8.62], [1.85, 10.35, 8.62], [1.85, 6.72, 8.62], [3.71, 4.66, 8.62], [0.94, 2.84, 10.19], [4.63, 8.53, 10.19], [2.78, 0.0, 10.26], [2.78, 5.69, 10.26], [0.93, 1.01, 10.21], [4.64, 10.36, 10.21], [4.63, 6.7, 10.21], [0.93, 4.67, 10.21], [3.71, 2.84, 11.8], [1.85, 8.53, 11.8], [5.56, 0.0, 11.8], [5.56, 5.69, 11.8], [3.71, 1.02, 11.8], [1.85, 10.36, 11.8], [1.85, 6.71, 11.8], [3.71, 4.67, 11.8], [0.93, 2.84, 13.41], [4.64, 8.53, 13.41], [2.78, 0.0, 13.41], [2.78, 5.69, 13.41], [0.93, 1.02, 13.41], [4.64, 10.36, 13.41], [4.64, 6.71, 13.41], [0.93, 4.67, 13.41], [3.71, 2.84, 15.01], [1.85, 8.53, 15.01], [5.56, 0.0, 15.01], [5.56, 5.69, 15.01], [3.71, 1.02, 15.01], [1.85, 10.36, 15.01], [1.85, 6.71, 15.01], [3.71, 4.67, 15.01], [0.93, 2.84, 16.62], [4.64, 8.53, 16.62], [2.78, 0.0, 16.62], [2.78, 5.69, 16.62], [0.93, 1.02, 16.62], [4.64, 10.36, 16.62], [4.64, 6.71, 16.62], [0.93, 4.67, 16.62], [3.71, 2.84, 18.22], [1.85, 8.53, 18.22], [5.56, 0.0, 18.22], [5.56, 5.69, 18.22], [3.71, 1.02, 18.22], [1.85, 10.36, 18.22], [1.85, 6.71, 18.22], [3.71, 4.67, 18.22], [0.93, 2.86, 19.84], [4.66, 8.53, 19.82], [2.79, 11.38, 19.81], [2.78, 5.69, 19.82], [0.94, 1.03, 19.82], [4.65, 10.36, 19.83], [4.63, 6.71, 19.84], [0.92, 4.68, 19.85], [3.72, 2.87, 21.44], [1.81, 8.56, 21.43], [0.02, 0.03, 21.38], [5.55, 5.69, 21.41], [3.74, 1.03, 21.36], [1.86, 10.37, 21.42], [1.83, 6.74, 21.43], [3.69, 4.71, 21.47], [0.93, 2.9, 22.98], [4.77, 8.57, 23.06], [2.82, 0.03, 23.01], [2.75, 5.78, 23.03], [0.98, 1.08, 22.99], [4.72, 10.38, 23.1], [4.66, 6.76, 23.09], [0.9, 4.73, 23.07], [3.79, 2.95, 24.31], [1.67, 8.54, 24.76], [5.54, 0.21, 24.51], [5.53, 5.72, 24.61], [3.87, 1.19, 24.22], [1.89, 10.5, 24.68], [1.8, 6.63, 24.76], [3.71, 4.74, 24.58], [0.02, 7.82, 48.93], [1.63, 0.5, 48.87], [3.97, 9.45, 48.87], [2.8, 2.13, 47.12], [0.02, 10.66, 47.14], [1.41, 9.24, 45.45], [4.2, 0.71, 45.45], [0.02, 7.82, 44.05], [2.8, 10.66, 44.05], [1.41, 0.71, 42.64], [4.19, 9.24, 42.64], [2.8, 2.13, 40.98], [0.02, 10.67, 40.98], [1.41, 9.24, 39.32], [4.19, 0.71, 39.32], [0.02, 7.82, 37.91], [2.8, 10.66, 37.91], [1.41, 0.71, 36.49], [4.19, 9.24, 36.49], [2.8, 2.13, 34.83], [0.02, 10.67, 34.83], [1.41, 9.24, 33.17], [4.19, 0.71, 33.17], [0.02, 7.82, 31.76], [2.8, 10.66, 31.76], [1.49, 0.8, 30.32], [4.17, 9.22, 30.44], [2.74, 2.29, 28.49], [0.0, 10.67, 28.87], [1.08, 8.95, 27.22], [4.37, 0.71, 27.07], [2.62, 10.56, 26.47], [0.02, 2.13, 48.93], [1.63, 6.19, 48.87], [3.97, 3.76, 48.87], [2.8, 7.82, 47.12], [0.02, 4.97, 47.14], [1.41, 3.55, 45.45], [4.2, 6.4, 45.45], [0.02, 2.13, 44.05], [2.8, 4.97, 44.05], [1.41, 6.4, 42.64], [4.19, 3.56, 42.64], [2.8, 7.82, 40.98], [0.02, 4.98, 40.98], [1.41, 3.56, 39.32], [4.19, 6.4, 39.32], [0.02, 2.13, 37.91], [2.8, 4.97, 37.91], [1.41, 6.4, 36.49], [4.19, 3.56, 36.49], [2.8, 7.82, 34.83], [0.02, 4.98, 34.83], [1.41, 3.56, 33.17], [4.19, 6.4, 33.17], [0.02, 2.13, 31.76], [2.8, 4.97, 31.76], [1.39, 6.34, 30.37], [4.17, 3.55, 30.3], [2.8, 7.82, 28.79], [5.55, 4.98, 28.62], [1.17, 3.57, 26.71], [4.44, 6.76, 27.05], [2.71, 5.38, 26.13]], "relaxed_positions_A": [[1.07, 2.84, 7.21], [4.5, 8.53, 7.21], [2.78, 11.37, 7.19], [2.78, 5.68, 7.19], [1.07, 1.03, 7.07], [4.49, 10.33, 7.08], [4.49, 6.72, 7.07], [1.07, 4.65, 7.08], [3.66, 2.84, 8.67], [1.9, 8.53, 8.67], [5.56, 11.38, 8.5], [5.56, 5.69, 8.5], [3.71, 1.03, 8.62], [1.85, 10.35, 8.62], [1.85, 6.72, 8.62], [3.71, 4.66, 8.62], [0.94, 2.84, 10.19], [4.63, 8.53, 10.19], [2.78, 0.0, 10.26], [2.78, 5.69, 10.26], [0.93, 1.01, 10.21], [4.64, 10.36, 10.21], [4.63, 6.7, 10.21], [0.93, 4.67, 10.21], [3.71, 2.84, 11.8], [1.85, 8.53, 11.8], [5.56, 0.0, 11.8], [5.56, 5.69, 11.8], [3.71, 1.02, 11.8], [1.85, 10.36, 11.8], [1.85, 6.71, 11.8], [3.71, 4.67, 11.8], [0.93, 2.84, 13.41], [4.64, 8.53, 13.41], [2.78, 0.0, 13.41], [2.78, 5.69, 13.41], [0.93, 1.02, 13.41], [4.64, 10.36, 13.41], [4.64, 6.71, 13.41], [0.93, 4.67, 13.41], [3.71, 2.84, 15.01], [1.85, 8.53, 15.01], [5.56, 0.0, 15.01], [5.56, 5.69, 15.01], [3.71, 1.02, 15.01], [1.85, 10.36, 15.01], [1.85, 6.71, 15.01], [3.71, 4.67, 15.01], [0.93, 2.84, 16.62], [4.64, 8.53, 16.62], [2.78, 0.0, 16.62], [2.78, 5.69, 16.62], [0.93, 1.02, 16.62], [4.64, 10.36, 16.62], [4.64, 6.71, 16.62], [0.93, 4.67, 16.62], [3.71, 2.84, 18.22], [1.85, 8.53, 18.22], [5.56, 0.0, 18.22], [5.56, 5.69, 18.22], [3.71, 1.02, 18.22], [1.85, 10.36, 18.22], [1.85, 6.71, 18.22], [3.71, 4.67, 18.22], [0.92, 2.85, 19.84], [4.66, 8.53, 19.82], [2.79, 11.38, 19.82], [2.78, 5.68, 19.83], [0.94, 1.03, 19.81], [4.65, 10.35, 19.83], [4.63, 6.71, 19.83], [0.92, 4.68, 19.84], [3.71, 2.87, 21.46], [1.81, 8.56, 21.42], [0.02, 0.03, 21.39], [5.54, 5.69, 21.43], [3.74, 1.03, 21.35], [1.86, 10.37, 21.41], [1.83, 6.74, 21.42], [3.68, 4.71, 21.47], [0.95, 2.9, 22.97], [4.78, 8.56, 23.07], [2.82, 0.01, 23.02], [2.74, 5.82, 23.06], [0.98, 1.08, 22.97], [4.73, 10.37, 23.09], [4.67, 6.75, 23.09], [0.92, 4.72, 23.06], [3.79, 2.95, 24.29], [1.69, 8.54, 24.76], [5.56, 0.2, 24.51], [5.53, 5.68, 24.63], [3.9, 1.19, 24.18], [1.89, 10.5, 24.67], [1.79, 6.64, 24.76], [3.7, 4.74, 24.57], [0.01, 7.81, 48.94], [1.62, 0.5, 48.88], [3.96, 9.45, 48.88], [2.8, 2.13, 47.13], [0.01, 10.66, 47.14], [1.4, 9.24, 45.46], [4.19, 0.71, 45.45], [0.02, 7.82, 44.06], [2.8, 10.66, 44.06], [1.41, 0.71, 42.64], [4.19, 9.24, 42.64], [2.8, 2.13, 40.98], [0.01, 10.66, 40.98], [1.4, 9.24, 39.32], [4.19, 0.71, 39.32], [0.02, 7.82, 37.91], [2.8, 10.66, 37.91], [1.41, 0.71, 36.5], [4.19, 9.24, 36.5], [2.8, 2.13, 34.84], [0.01, 10.66, 34.84], [1.4, 9.24, 33.18], [4.19, 0.71, 33.18], [0.02, 7.82, 31.77], [2.8, 10.66, 31.77], [1.49, 0.8, 30.33], [4.16, 9.22, 30.45], [2.73, 2.28, 28.5], [-0.02, 10.68, 28.9], [1.08, 8.98, 27.23], [4.37, 0.71, 27.06], [2.63, 10.57, 26.49], [0.01, 2.12, 48.94], [1.62, 6.19, 48.88], [3.96, 3.76, 48.88], [2.8, 7.82, 47.13], [0.01, 4.97, 47.14], [1.4, 3.55, 45.46], [4.19, 6.4, 45.45], [0.02, 2.13, 44.06], [2.8, 4.97, 44.06], [1.41, 6.4, 42.64], [4.19, 3.55, 42.64], [2.8, 7.82, 40.98], [0.01, 4.97, 40.98], [1.4, 3.55, 39.32], [4.19, 6.4, 39.32], [0.02, 2.13, 37.91], [2.8, 4.97, 37.91], [1.41, 6.4, 36.5], [4.19, 3.55, 36.5], [2.8, 7.82, 34.84], [0.01, 4.97, 34.84], [1.4, 3.55, 33.18], [4.19, 6.4, 33.18], [0.02, 2.13, 31.77], [2.8, 4.97, 31.77], [1.37, 6.33, 30.37], [4.17, 3.55, 30.3], [2.77, 7.82, 28.81], [5.55, 4.96, 28.61], [1.19, 3.56, 26.69], [4.4, 6.75, 27.06], [2.71, 5.37, 26.14]], "largest_force_eV_per_A": 0.058}, "notes_on_the_results": {"warnings": ["InGaAs₂'s bare levels, and so the dipole, are those of its partly filled plane, and may be far from a real surface's. So may the line-up, where the crystals hardly bond.", "Alone, the slab of InGaAs₂ has rearranged, moving an atom of Ga by 1.2 Å. Its bare levels are that slab's, and the work is measured against it.", "Another arrangement ties with the reported one, so its values could have come first."], "why_null": "Values of other_endings that aren't known to be sound are left out."}, "run_times": ["structure search with the learned potential PET-MAD and D3 (160 atoms): 350 s on 16 vCPUs (AMD EPYC).", "r²SCAN+rVV10 potentials and edges of a bulk crystal in our DFT code, 2 runs (4 to 8 atoms): 4 to 6 s each on 16 vCPUs (AMD EPYC).", "HSE06 band edges of a bulk crystal in our DFT code, 2 runs (4 to 8 atoms): 6 to 7 s each on 16 vCPUs (AMD EPYC).", "r²SCAN+rVV10 relaxation of a slab in our DFT code, 5 runs (64 to 160 atoms): 99 to 1,344 s each on 16 vCPUs (Intel Xeon).", "r²SCAN+rVV10 single point of a slab in our DFT code, 5 runs (64 to 160 atoms): 44 to 225 s each on 16 vCPUs (Intel Xeon).", "structure search with the learned potential PET-MAD and D3 (160 atoms): 262 s on 16 vCPUs (Intel Xeon).", "r²SCAN+rVV10 single point of a slab in our DFT code, 3 runs (160 atoms): 163 to 228 s each on 16 vCPUs (AMD EPYC, Intel Xeon).", "r²SCAN+rVV10 single point of a slab in our DFT code, 4 runs (64 to 96 atoms): 81 to 557 s each on 8 vCPUs (AMD EPYC, Intel Xeon).", "potentials and band edges of a bulk crystal in our DFT code, in r²SCAN+rVV10, 2 runs (4 to 8 atoms): 6 to 8 s each on 16 vCPUs (Intel Xeon).", "r²SCAN+rVV10 relaxation of a slab in our DFT code, 2 runs (160 atoms): 154 to 428 s each on 32 vCPUs (AMD EPYC, Intel Xeon).", "r²SCAN+rVV10 relaxation of a slab in our DFT code, 2 runs (64 atoms): 86 to 96 s each on 16 vCPUs (AMD EPYC, Intel Xeon).", "energies of bare slabs, with their faces cut and relaxed, in the learned potential PET-MAD with D3, 2 runs (64 atoms): 28 to 29 s each on 4 vCPUs (Intel Xeon).", "HSE06 band edges of CuScO₂, at listed points and over the zone, in our DFT code (8 atoms): 10 s on 16 vCPUs (AMD EPYC).", "HSE06 band edges of InGaAs₂, at listed points and over the zone, in our DFT code (4 atoms): 11 s on 16 vCPUs (Intel Xeon)."]}